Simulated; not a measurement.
{"series": "On oxides, a metal atom takes 3 Cl and then 2 THF", "what_changes": "the surface", "about": "These values are gathered from the members' own records, and the series may have further members that aren't given here. A pair of members is compared in the methods that have both. The methods disagree on it if two put it in opposite orders, each by more than any stated margin, and it's otherwise too close to tell if one is within that margin. Signs are counted likewise. A percentage is null where the mean size is within the margin. Agreement between methods doesn't show that they're right.", "quantities": [{"quantity": "the energy to take up the last ligand, in eV", "methods_and_checks": ["A model of a step in thermal atomic layer etching. Materials and reagents are varied systematically, so this pair needn't be a known or workable etch. Each value is the energy of its equation's right side less the left, so a large positive one is a very unfavourable step. What isn't in square brackets is a gas. Each gas is the one written molecule, though some would condense or form dimers, as those of Al and Ga do strongly. Plane-wave PAW DFT, with no zero-point terms. Learned potentials proposed the structures, r²SCAN+rVV10 converged them, and any other method is a single point on those. RPBE has no dispersion term, so can put a state that dispersion binds, as it does a large adsorbed molecule, far too high. This sort of step hasn't been checked against measurements on surfaces. With two or more ligands on the atom, one search alone can miss a far lower form. "], "members": [{"member": "bare bixbyite In₂O₃(111)", "note": "No reliable value was found."}, {"member": "bare bixbyite Y₂O₃(111)", "note": "[Y with 3 Cl and 1 THF, 3 H] + THF → [Y with 3 Cl and 2 THF, 3 H]. With 3 Cl and 1 THF, 1 Cl lies under the surface, and no way there was calculated. So that state's energy isn't that of binding on top. With 3 Cl and 1 THF, 2 of the surface's own O have changed site. That state's energy includes this, on which the methods can differ much. With 3 Cl and 2 THF, 1 Cl lies under the surface, and no way there was calculated. So that state's energy isn't that of binding on top. With 3 Cl and 2 THF, 2 of the surface's own O have changed site. That state's energy includes this, on which the methods can differ much. THF is tetrahydrofuran. By a learned potential, the surface with 3 Cl and 2 THF on its Y atom and 3 H on its O atoms is metastable by about 1.0 eV.", "r²SCAN+rVV10": -0.59, "HSE06-D3(BJ)": -0.57, "rev-vdW-DF2": -0.46, "RPBE": 0.55, "ωB97M-V": -0.66}, {"member": "bare α-Al₂O₃(0001)", "note": "[Al with 3 Cl and 1 THF, 3 H] + THF → [Al with 3 Cl and 2 THF, 3 H]. With 3 Cl and 1 THF, the Al atom has moved 4.7 Å from its site, and is already partly removed. In r²SCAN+rVV10 the first THF's uptake costs 1.35 eV. So the state with one may be a forced one, or have a lower form, which makes the second's uptake look stronger. With 3 Cl and 2 THF, the Al atom has moved 4.9 Å from its site, and is already partly removed. THF is tetrahydrofuran. By a learned potential, the surface with 3 Cl and 2 THF on its Al atom and 3 H on its O atoms is metastable by about 3.8 eV. Its own record lists a doubt.", "r²SCAN+rVV10": -0.94, "HSE06-D3(BJ)": -0.89, "rev-vdW-DF2": -0.83, "RPBE": 0.33, "ωB97M-V": -1.04}, {"member": "bare β-Ga₂O₃(010)", "note": "One of its states wasn't found as a sound minimum, though it may have one."}], "agreement": {"margin": 0.03, "all methods but RPBE": {"on_each_member's_sign": {"agree": 2, "disagree": 0}, "on_each_pair's_order": {"agree": 1, "disagree": 0}}, "all methods": {"on_each_member's_sign": {"agree": 0, "disagree": 2}, "on_each_pair's_order": {"agree": 1, "disagree": 0}}, "HSE06-D3(BJ) against r²SCAN+rVV10": {"on_each_member's_sign": {"agree": 2, "disagree": 0}, "on_each_pair's_order": {"agree": 1, "disagree": 0}, "mean_difference": 0.035, "mean_absolute_difference_as_percent_of_the_mean_size": 4.6, "mean_absolute_difference_in_changes_between_members_as_percent_of_their_mean_size": 8.6}, "rev-vdW-DF2 against r²SCAN+rVV10": {"on_each_member's_sign": {"agree": 2, "disagree": 0}, "on_each_pair's_order": {"agree": 1, "disagree": 0}, "mean_difference": 0.12, "mean_absolute_difference_as_percent_of_the_mean_size": 15.7, "mean_absolute_difference_in_changes_between_members_as_percent_of_their_mean_size": 5.7}, "ωB97M-V against r²SCAN+rVV10": {"on_each_member's_sign": {"agree": 2, "disagree": 0}, "on_each_pair's_order": {"agree": 1, "disagree": 0}, "mean_difference": -0.085, "mean_absolute_difference_as_percent_of_the_mean_size": 11.1, "mean_absolute_difference_in_changes_between_members_as_percent_of_their_mean_size": 8.6}, "RPBE against r²SCAN+rVV10": {"on_each_member's_sign": {"agree": 0, "disagree": 2}, "on_each_pair's_order": {"agree": 1, "disagree": 0}, "mean_difference": 1.21, "mean_absolute_difference_as_percent_of_the_mean_size": 157.5, "mean_absolute_difference_in_changes_between_members_as_percent_of_their_mean_size": 37.1}}}, {"quantity": "the energy for the atom to leave with its ligands, in eV", "methods_and_checks": ["A model of a step in thermal atomic layer etching. Materials and reagents are varied systematically, so this pair needn't be a known or workable etch. Each value is the energy of its equation's right side less the left, so a large positive one is a very unfavourable step. What isn't in square brackets is a gas. Each gas is the one written molecule, though some would condense or form dimers, as those of Al and Ga do strongly. Plane-wave PAW DFT, with no zero-point terms. Learned potentials proposed the structures, r²SCAN+rVV10 converged them, and any other method is a single point on those. RPBE has no dispersion term, so can put a state that dispersion binds, as it does a large adsorbed molecule, far too high. This sort of step hasn't been checked against measurements on surfaces. With two or more ligands on the atom, one search alone can miss a far lower form. "], "members": [{"member": "bare bixbyite In₂O₃(111)", "note": "No reliable value was found."}, {"member": "bare bixbyite Y₂O₃(111)", "note": "[Y with 3 Cl and 2 THF, 3 H] → [vacancy, 3 H] + YCl₃(THF)₂. With 3 Cl and 2 THF, 1 Cl lies under the surface, and no way there was calculated. So that state's energy isn't that of binding on top. With 3 Cl and 2 THF, 2 of the surface's own O have changed site. That state's energy includes this, on which the methods can differ much. By a learned potential, the surface with 3 Cl and 2 THF on its Y atom and 3 H on its O atoms is metastable by about 1.0 eV.", "r²SCAN+rVV10": 5.98, "HSE06-D3(BJ)": 6.17, "rev-vdW-DF2": 5.3, "RPBE": 2.6, "ωB97M-V": 6.45}, {"member": "bare α-Al₂O₃(0001)", "note": "[Al with 3 Cl and 2 THF, 3 H] → [vacancy, 3 H] + AlCl₃(THF)₂. With 3 Cl and 2 THF, the Al atom has moved 4.9 Å from its site, and is already partly removed. By a learned potential, the surface with 3 Cl and 2 THF on its Al atom and 3 H on its O atoms is metastable by about 3.8 eV. Its own record lists a doubt.", "r²SCAN+rVV10": 2.84, "HSE06-D3(BJ)": 3.18, "rev-vdW-DF2": 2.6, "RPBE": 0.44, "ωB97M-V": 2.97}, {"member": "bare β-Ga₂O₃(010)", "note": "One of its states wasn't found as a sound minimum, though it may have one."}], "agreement": {"margin": 0.03, "all methods but RPBE": {"on_each_member's_sign": {"agree": 2, "disagree": 0}, "on_each_pair's_order": {"agree": 1, "disagree": 0}}, "all methods": {"on_each_member's_sign": {"agree": 2, "disagree": 0}, "on_each_pair's_order": {"agree": 1, "disagree": 0}}, "HSE06-D3(BJ) against r²SCAN+rVV10": {"on_each_member's_sign": {"agree": 2, "disagree": 0}, "on_each_pair's_order": {"agree": 1, "disagree": 0}, "mean_difference": 0.265, "mean_absolute_difference_as_percent_of_the_mean_size": 6.0, "mean_absolute_difference_in_changes_between_members_as_percent_of_their_mean_size": 4.8}, "rev-vdW-DF2 against r²SCAN+rVV10": {"on_each_member's_sign": {"agree": 2, "disagree": 0}, "on_each_pair's_order": {"agree": 1, "disagree": 0}, "mean_difference": -0.46, "mean_absolute_difference_as_percent_of_the_mean_size": 10.4, "mean_absolute_difference_in_changes_between_members_as_percent_of_their_mean_size": 14.0}, "ωB97M-V against r²SCAN+rVV10": {"on_each_member's_sign": {"agree": 2, "disagree": 0}, "on_each_pair's_order": {"agree": 1, "disagree": 0}, "mean_difference": 0.3, "mean_absolute_difference_as_percent_of_the_mean_size": 6.8, "mean_absolute_difference_in_changes_between_members_as_percent_of_their_mean_size": 10.8}, "RPBE against r²SCAN+rVV10": {"on_each_member's_sign": {"agree": 2, "disagree": 0}, "on_each_pair's_order": {"agree": 1, "disagree": 0}, "mean_difference": -2.89, "mean_absolute_difference_as_percent_of_the_mean_size": 65.5, "mean_absolute_difference_in_changes_between_members_as_percent_of_their_mean_size": 31.2}}}, {"quantity": "the energy of the whole removal from this site, in eV", "methods_and_checks": ["A model of a step in thermal atomic layer etching. Materials and reagents are varied systematically, so this pair needn't be a known or workable etch. Each value is the energy of its equation's right side less the left, so a large positive one is a very unfavourable step. What isn't in square brackets is a gas. Each gas is the one written molecule, though some would condense or form dimers, as those of Al and Ga do strongly. Plane-wave PAW DFT, with no zero-point terms. Learned potentials proposed the structures, r²SCAN+rVV10 converged them, and any other method is a single point on those. RPBE has no dispersion term, so can put a state that dispersion binds, as it does a large adsorbed molecule, far too high. This sort of step hasn't been checked against measurements on surfaces. With two or more ligands on the atom, one search alone can miss a far lower form. "], "members": [{"member": "bare bixbyite In₂O₃(111)", "note": "[surface] + 3 HCl + 2 THF → [vacancy, 3 H] + InCl₃(THF)₂. Its own record lists a doubt.", "r²SCAN+rVV10": -3.32, "HSE06-D3(BJ)": -3.26, "rev-vdW-DF2": -2.95, "RPBE": -2.4, "ωB97M-V": -3.33}, {"member": "bare bixbyite Y₂O₃(111)", "note": "[surface] + 3 HCl + 2 THF → [vacancy, 3 H] + YCl₃(THF)₂.", "r²SCAN+rVV10": -3.03, "HSE06-D3(BJ)": -2.88, "rev-vdW-DF2": -2.7, "RPBE": -2.43, "ωB97M-V": -2.94}, {"member": "bare α-Al₂O₃(0001)", "note": "[surface] + 3 HCl + 2 THF → [vacancy, 3 H] + AlCl₃(THF)₂. Its own record lists a doubt.", "r²SCAN+rVV10": -3.78, "HSE06-D3(BJ)": -3.42, "rev-vdW-DF2": -3.31, "RPBE": -2.33, "ωB97M-V": -3.66}, {"member": "bare β-Ga₂O₃(010)", "note": "[surface] + 3 HCl + 2 THF → [vacancy, 3 H] + GaCl₃(THF)₂. Around the vacancy, 1 of the surface's own O has changed site. That state's energy includes this, on which the methods can differ much. The whole face can rebuild to a lower form.", "r²SCAN+rVV10": -5.76, "HSE06-D3(BJ)": -5.61, "rev-vdW-DF2": -5.25, "RPBE": -4.5, "ωB97M-V": -5.72}], "agreement": {"margin": 0.03, "all methods but RPBE": {"on_each_member's_sign": {"agree": 4, "disagree": 0}, "on_each_pair's_order": {"agree": 6, "disagree": 0}}, "all methods": {"on_each_member's_sign": {"agree": 4, "disagree": 0}, "on_each_pair's_order": {"agree": 3, "disagree": 2, "too_close_to_tell": 1}}, "HSE06-D3(BJ) against r²SCAN+rVV10": {"on_each_member's_sign": {"agree": 4, "disagree": 0}, "on_each_pair's_order": {"agree": 6, "disagree": 0}, "mean_difference": 0.18, "mean_absolute_difference_as_percent_of_the_mean_size": 4.5, "mean_absolute_difference_in_changes_between_members_as_percent_of_their_mean_size": 10.4}, "rev-vdW-DF2 against r²SCAN+rVV10": {"on_each_member's_sign": {"agree": 4, "disagree": 0}, "on_each_pair's_order": {"agree": 6, "disagree": 0}, "mean_difference": 0.42, "mean_absolute_difference_as_percent_of_the_mean_size": 10.6, "mean_absolute_difference_in_changes_between_members_as_percent_of_their_mean_size": 7.4}, "ωB97M-V against r²SCAN+rVV10": {"on_each_member's_sign": {"agree": 4, "disagree": 0}, "on_each_pair's_order": {"agree": 6, "disagree": 0}, "mean_difference": 0.06, "mean_absolute_difference_as_percent_of_the_mean_size": 1.6, "mean_absolute_difference_in_changes_between_members_as_percent_of_their_mean_size": 5.1}, "RPBE against r²SCAN+rVV10": {"on_each_member's_sign": {"agree": 4, "disagree": 0}, "on_each_pair's_order": {"agree": 3, "disagree": 2, "too_close_to_tell": 1}, "mean_difference": 1.06, "mean_absolute_difference_as_percent_of_the_mean_size": 26.6, "mean_absolute_difference_in_changes_between_members_as_percent_of_their_mean_size": 33.4}}}, {"quantity": "the energy of the whole removal from the bulk crystal, in eV", "methods_and_checks": ["A model of a step in thermal atomic layer etching. Materials and reagents are varied systematically, so this pair needn't be a known or workable etch. Each value is the energy of its equation's right side less the left, so a large positive one is a very unfavourable step. What isn't in square brackets is a gas. Each gas is the one written molecule, though some would condense or form dimers, as those of Al and Ga do strongly. Plane-wave PAW DFT, with no zero-point terms. Learned potentials proposed the structures, r²SCAN+rVV10 converged them, and any other method is a single point on those. RPBE has no dispersion term, so can put a state that dispersion binds, as it does a large adsorbed molecule, far too high. This sort of step hasn't been checked against measurements on surfaces. With two or more ligands on the atom, one search alone can miss a far lower form. "], "members": [{"member": "bare bixbyite In₂O₃(111)", "note": "[In's share of the crystal] + 3 HCl + 2 THF → InCl₃(THF)₂ + 1.5 H₂O. It doesn't depend on the face. Its own record lists a doubt.", "r²SCAN+rVV10": -2.08, "HSE06-D3(BJ)": -2.11, "rev-vdW-DF2": -2.03, "RPBE": -2.09, "ωB97M-V": -2.15}, {"member": "bare bixbyite Y₂O₃(111)", "note": "[Y's share of the crystal] + 3 HCl + 2 THF → YCl₃(THF)₂ + 1.5 H₂O. It doesn't depend on the face.", "r²SCAN+rVV10": -1.62, "HSE06-D3(BJ)": -1.48, "rev-vdW-DF2": -1.45, "RPBE": -1.55, "ωB97M-V": -1.56}, {"member": "bare α-Al₂O₃(0001)", "note": "[Al's share of the crystal] + 3 HCl + 2 THF → AlCl₃(THF)₂ + 1.5 H₂O. It doesn't depend on the face. Its own record lists a doubt.", "r²SCAN+rVV10": -0.86, "HSE06-D3(BJ)": -0.66, "rev-vdW-DF2": -0.74, "RPBE": -0.63, "ωB97M-V": -0.82}, {"member": "bare β-Ga₂O₃(010)", "note": "[Ga's share of the crystal] + 3 HCl + 2 THF → GaCl₃(THF)₂ + 1.5 H₂O. It doesn't depend on the face.", "r²SCAN+rVV10": -1.78, "HSE06-D3(BJ)": -1.73, "rev-vdW-DF2": -1.72, "RPBE": -1.58, "ωB97M-V": -1.78}], "agreement": {"margin": 0.03, "all methods but RPBE": {"on_each_member's_sign": {"agree": 4, "disagree": 0}, "on_each_pair's_order": {"agree": 6, "disagree": 0}}, "all methods": {"on_each_member's_sign": {"agree": 4, "disagree": 0}, "on_each_pair's_order": {"agree": 5, "disagree": 0, "too_close_to_tell": 1}}, "HSE06-D3(BJ) against r²SCAN+rVV10": {"on_each_member's_sign": {"agree": 4, "disagree": 0}, "on_each_pair's_order": {"agree": 6, "disagree": 0}, "mean_difference": 0.09, "mean_absolute_difference_as_percent_of_the_mean_size": 6.6, "mean_absolute_difference_in_changes_between_members_as_percent_of_their_mean_size": 20.4}, "rev-vdW-DF2 against r²SCAN+rVV10": {"on_each_member's_sign": {"agree": 4, "disagree": 0}, "on_each_pair's_order": {"agree": 6, "disagree": 0}, "mean_difference": 0.1, "mean_absolute_difference_as_percent_of_the_mean_size": 6.3, "mean_absolute_difference_in_changes_between_members_as_percent_of_their_mean_size": 11.0}, "ωB97M-V against r²SCAN+rVV10": {"on_each_member's_sign": {"agree": 4, "disagree": 0}, "on_each_pair's_order": {"agree": 6, "disagree": 0}, "mean_difference": 0.0075, "mean_absolute_difference_as_percent_of_the_mean_size": 2.7, "mean_absolute_difference_in_changes_between_members_as_percent_of_their_mean_size": 11.3}, "RPBE against r²SCAN+rVV10": {"on_each_member's_sign": {"agree": 4, "disagree": 0}, "on_each_pair's_order": {"agree": 5, "disagree": 0, "too_close_to_tell": 1}, "mean_difference": 0.123, "mean_absolute_difference_as_percent_of_the_mean_size": 8.0, "mean_absolute_difference_in_changes_between_members_as_percent_of_their_mean_size": 22.3}}}]}